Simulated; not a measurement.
{"subject": "Diffusion of B in place of Si, with one Si vacancy, along the coincidence interface of tetragonal MoSi2(110) with Ta-terminated WC-type TaN(0001)", "series": ["Vacancies, alone or with a guest, diffusing along the coincidence interface of tetragonal MoSi2(110) with Ta-terminated WC-type TaN(0001), in which the moving element changes", "Diffusion of B in place of Si, with one Si vacancy, along interfaces of MoSi2 (C11b), in which the liner or cap changes"], "method": "Plane-wave PAW r²SCAN, at a cutoff of 510 eV, with no spin–orbit coupling, zero-point energy, tunnelling or entropy. The periodic cell has 135 sites and one defect, 9.0 Å from its images. Its size is fixed, as are the atoms at its second interface, 13.6 Å away through the MoSi2 and 11.1 Å on the other side. The perfect crystal's cell has 81 sites, and meshes that are about as dense. The perfect crystal's lowest form was also relaxed in r²SCAN in a cell of 432 sites. That changes its lowest energy by -0.71 eV in r²SCAN, -0.61 eV in PBEsol and -0.59 eV in RPBE, and the segregation energies count from there. The perfect crystal's barriers are still the smaller cell's. A learned potential proposed the defect's forms and the hops between them, some of several atoms at once, from 4.5 Å into the MoSi2, where heights are negative, to 1.0 Å beyond the interface. The guest wasn't tried on the sites of the TaN or inside that, where it may lie lower. An optimiser of ours then relaxed on r²SCAN's forces the forms that might be lowest, and the forms and saddles of the lowest routes, aiming at 0.03 eV/Å, on 6 k-points and with a Gaussian smearing of 0.25 eV. Those runs had no spin. It passed by those of the host's hops that the potential, corrected by the case's DFT results, put about 0.3 eV or more under their route's top. For some lesser hop it found only a path that stays under the route's top, and no saddle. Hops in which atoms pass from site to site in a ring round the cell, or that take an antisite about half its width from the rest of the defect, were left out. Each relaxed hop was traced from end to end, in steps that move no atom by more than about 1 Å, so a short one may have no points but its ends and its top. No frequencies were calculated. Each energy is a single point on 34 k-points, with a search for lower electronic states, extrapolated from a smearing of 0.15 eV. There the program solves a few k-points and interpolates to the rest, and the search's trials take a coarser mesh. The other methods are such single points on r²SCAN's deciding structures, on 34 k-points, scaled to their own volume of MoSi2: PBEsol (480 eV, lengths × 0.9978) and RPBE (480 eV, lengths × 1.0101). Lengths, charges and moments are r²SCAN's. A route is a chain of hops that carries B on without end, at least partly along the named direction, and its migration barrier is its highest point over that defect's lowest form. A guest and its vacancy or extra atom travel together, within about half the cell's width, so routes on which they part are left out. Of the host's atoms only Si was sent from site to site, so forms and routes with antisites weren't sought, though any that turned up count. They could raise or lower the barrier. Each migration barrier counts from the lowest state in its own cell, so where the interface binds the mover it can have a higher one than the crystal and still carry more.", "known_errors": "In random cases without a gap, a second search, twice as hard and on another potential, changed the easiest direction's value by 0.03 eV on average (2% of the mean value), and by over 0.1 eV in 4 of 32, and the other direction's by 0.02 eV on average (1% of the mean value), and by over 0.1 eV in 3 of 32. In tests, mostly of metals' grain boundaries, a new search in a cell of about twice the area changed the easiest direction's value by 0.15 eV on average (8% of the mean value), and by over 0.1 eV in 7 of 12, and the other direction's by 0.13 eV on average (6% of the mean value), and by over 0.1 eV in 3 of 11. One ordered boundary or interface at 0 K isn't a real one, which is more disordered and has many routes. In MoSi2 and WSi2 a defect's energy can converge slowly with the cell's size. So a weak binding's sign may differ at a lower coverage. ", "lab_check": "This sort missed its lab check, of activation energies along wires' interfaces. Differences between liners or caps were off by 0.39 eV, or 128% of their measured size. Real liners and caps are often amorphous, and ours are crystals.", "clean_interface": {"method": "r²SCAN", "surface_cells_of_wire_and_partner": [4, 9], "angle_between_their_shortest_lattice_vectors_deg": 0.1, "wire_strain_percent": 0, "partner_principal_strains_percent": [2.8, 2.5], "wire_thickness_A": 13.6, "partner_thickness_A": 11.0, "wire_atoms_in_a_full_layer": 12, "wire_atoms_added_at_the_interface": 0, "wires_outer_layers": [{"atoms": 12, "spacing_from_the_partners_first_layer_A": 2.36}], "pairs_across_the_interface": {"Mo-N": {"shortest_A": 3.85}, "Mo-Ta": {"shortest_A": 2.56, "within_3.89_A": {"pairs_per_nm2": 24.0, "mean_A": 3.26}}, "Si-N": {"shortest_A": 3.72}, "Si-Ta": {"shortest_A": 2.53, "within_3.37_A": {"pairs_per_nm2": 25.4, "mean_A": 2.82}}}, "work_of_separation_J_m2": 4.58, "work_of_parting_one_layer_within_the_wire_J_m2": 3.77, "found_by": "learned potentials' searches over translations and the number of the wire's formula units, with the lowest forms relaxed in r²SCAN. The orientation and termination were chosen, and the interface was kept sharp."}, "in_the_perfect_crystal": [{"defect": "B in place of Si, with one Si vacancy", "searched": {"PET-MAD": {"starts": 42, "forms": 14, "paths": 50}, "r²SCAN": {"forms": 12, "paths": 2, "further_tops_looked_at": 2}}, "forms": [{"form": "A", "B": {"neighbours_A": {"Mo": [2.38, 2.51, 2.51, 2.57, 2.77], "Si": [2.41, 2.56, 2.61, 2.61, 2.66]}, "next_atom_beyond_those_A": 3.16, "Voronoi_volume_A3": 12.6, "from_the_nearest_Si_site_A": 0.15, "Bader_charge_e": -0.57}, "emptiest_Si_site_before_it_was_emptied": {"neighbours_A": {"Si": [2.58, 2.63, 2.63, 2.63, 2.63, 3.2, 3.2, 3.2, 3.2], "Mo": [2.6, 2.6, 2.6, 2.6, 2.62]}, "next_atom_beyond_those_A": 4.11, "Voronoi_volume_A3": 13.4}, "nearest_atom_to_that_site_now_A": 2.47, "B_to_that_A": 5.08, "over_the_lowest_form_eV": {"r²SCAN": 0.0}}, {"form": "B", "B": {"neighbours_A": {"Si": [2.4, 2.61, 2.61, 2.62, 2.62], "Mo": [2.5, 2.51, 2.51, 2.51, 2.76]}, "next_atom_beyond_those_A": 3.19, "Voronoi_volume_A3": 12.6, "from_the_nearest_Si_site_A": 0.14, "Bader_charge_e": -0.56}, "emptiest_Si_site_before_it_was_emptied": {"neighbours_A": {"Si": [2.58, 2.63, 2.63, 2.63, 2.63, 3.2, 3.2, 3.2, 3.2], "Mo": [2.6, 2.6, 2.6, 2.6, 2.62]}, "next_atom_beyond_those_A": 4.11, "Voronoi_volume_A3": 13.4}, "nearest_atom_to_that_site_now_A": 2.46, "B_to_that_A": 6.31, "over_the_lowest_form_eV": {"r²SCAN": 0.04}}, {"form": "C", "B": {"neighbours_A": {"Mo": [2.37, 2.52, 2.52, 2.7, 2.76], "Si": [2.43, 2.44, 2.53, 2.54]}, "next_atom_beyond_those_A": 3.08, "Voronoi_volume_A3": 13.5, "from_the_nearest_Si_site_A": 0.21, "Bader_charge_e": -0.6}, "emptiest_Si_site_before_it_was_emptied": {"neighbours_A": {"Si": [2.58, 2.63, 2.63, 2.63, 2.63, 3.2, 3.2, 3.2, 3.2], "Mo": [2.6, 2.6, 2.6, 2.6, 2.62]}, "next_atom_beyond_those_A": 4.11, "Voronoi_volume_A3": 13.4}, "nearest_atom_to_that_site_now_A": 2.47, "B_to_that_A": 2.84, "over_the_lowest_form_eV": {"r²SCAN": 0.08}}, {"form": "D", "B": {"neighbours_A": {"Si": [2.46, 2.59, 2.59, 2.59, 2.59, 3.19, 3.19, 3.19, 3.19], "Mo": [2.55, 2.55, 2.55, 2.55, 2.58]}, "next_atom_beyond_those_A": 4.06, "Voronoi_volume_A3": 12.7, "from_the_nearest_Si_site_A": 0.07, "Bader_charge_e": -0.54}, "emptiest_Si_site_before_it_was_emptied": {"neighbours_A": {"Si": [2.58, 2.63, 2.63, 2.63, 2.63, 3.2, 3.2, 3.2, 3.2], "Mo": [2.6, 2.6, 2.6, 2.6, 2.62]}, "next_atom_beyond_those_A": 4.11, "Voronoi_volume_A3": 13.4}, "nearest_atom_to_that_site_now_A": 2.47, "B_to_that_A": 5.31, "over_the_lowest_form_eV": {"r²SCAN": 0.09}}, {"form": "E", "B": {"neighbours_A": {"Si": [2.39, 2.46, 2.46, 2.7, 2.7], "Mo": [2.44, 2.44, 2.62, 2.62, 2.77]}, "next_atom_beyond_those_A": 3.2, "Voronoi_volume_A3": 12.7, "from_the_nearest_Si_site_A": 0.2, "Bader_charge_e": -0.61}, "emptiest_Si_site_before_it_was_emptied": {"neighbours_A": {"Si": [2.58, 2.63, 2.63, 2.63, 2.63, 3.2, 3.2, 3.2, 3.2], "Mo": [2.6, 2.6, 2.6, 2.6, 2.62]}, "next_atom_beyond_those_A": 4.11, "Voronoi_volume_A3": 13.4}, "nearest_atom_to_that_site_now_A": 2.46, "B_to_that_A": 3.06, "over_the_lowest_form_eV": {"r²SCAN": 0.1}}, {"form": "F", "B": {"neighbours_A": {"Si": [1.94, 1.94]}, "next_atom_beyond_those_A": 2.35, "Voronoi_volume_A3": 14.6, "from_the_nearest_Si_site_A": 1.64, "Bader_charge_e": -1.53}, "emptiest_Si_site_before_it_was_emptied": {"neighbours_A": {"Si": [2.58, 2.63, 2.63, 2.63, 2.63, 3.2, 3.2, 3.2, 3.2], "Mo": [2.6, 2.6, 2.6, 2.6, 2.62]}, "next_atom_beyond_those_A": 4.11, "Voronoi_volume_A3": 13.4}, "nearest_atom_to_that_site_now_A": 1.68, "B_to_that_A": 1.68, "over_the_lowest_form_eV": {"r²SCAN": 0.24}}], "main_hops": [{"hop": 1, "between_forms": ["E", "F"], "atoms_that_move_A": [["B", 1.59]], "B_at_the_top": {"neighbours_A": {"Si": [1.98, 1.98], "Mo": [2.34, 2.34, 2.52]}, "next_atom_beyond_those_A": 2.99, "Voronoi_volume_A3": 14.4, "Bader_charge_e": -1.37}, "top_over_its_two_ends_eV": {"r²SCAN": [0.14, 0.0]}, "top_over_the_lowest_form_eV": {"r²SCAN": 0.24}}, {"hop": 2, "between_forms": ["C", "E"], "atoms_that_move_A": [["Si", 2.44]], "Si_at_the_top": {"neighbours_A": {"Mo": [2.36, 2.45, 2.69], "Si": [2.39, 2.73, 2.86], "B": [2.6]}, "next_atom_beyond_those_A": 3.0, "Voronoi_volume_A3": 16.2, "Bader_charge_e": 0.07}, "top_over_its_two_ends_eV": {"r²SCAN": [0.54, 0.52]}, "top_over_the_lowest_form_eV": {"r²SCAN": 0.61}}], "lowest_route_in_any_direction": {"hops_in_a_repeat": 6, "repeat_A": 3.2, "highest_hop": 2, "migration_barrier_eV": {"r²SCAN": 0.61, "PBEsol": 0.61, "RPBE": 0.55}}}], "at_the_interface": [{"defect": "B in place of Si, with one Si vacancy", "searched": {"PET-MAD": {"starts": 272, "forms": 309, "paths": 992}, "r²SCAN": {"forms": 30, "paths": 22, "further_tops_looked_at": 26}}, "forms": [{"form": "A", "B": {"height_A": -0.34, "neighbours_A": {"Mo": [2.1, 2.29, 2.32], "Si": [2.14], "Ta": [2.26, 2.35, 2.39]}, "next_atom_beyond_those_A": 3.19, "Voronoi_volume_A3": 10.6, "from_the_nearest_Si_site_A": 1.05, "Bader_charge_e": -1.4}, "emptiest_Si_site_before_it_was_emptied": {"height_A": -1.43, "neighbours_A": {"Mo": [2.44, 2.58, 2.62, 2.69], "Si": [2.45, 2.52, 2.58, 2.65, 3.02, 3.04], "Ta": [2.53]}, "next_atom_beyond_those_A": 3.84, "Voronoi_volume_A3": 13.2}, "nearest_atom_to_that_site_now_A": 1.86, "B_to_that_A": 4.57, "host_atoms_well_off_their_sites": 2, "over_the_lowest_form_eV": {"r²SCAN": 0.0}}, {"form": "B", "B": {"height_A": -3.41, "neighbours_A": {"Si": [2.29, 2.37, 2.66, 2.67, 2.67], "Mo": [2.42, 2.48, 2.49, 2.5, 2.88]}, "next_atom_beyond_those_A": 3.18, "Voronoi_volume_A3": 12.2, "from_the_nearest_Si_site_A": 0.25, "Bader_charge_e": -0.6}, "emptiest_Si_site_before_it_was_emptied": {"height_A": -1.43, "neighbours_A": {"Mo": [2.44, 2.54, 2.57, 2.72], "Si": [2.45, 2.57, 2.58, 2.67, 3.0, 3.06], "Ta": [2.53]}, "next_atom_beyond_those_A": 3.82, "Voronoi_volume_A3": 13.2}, "nearest_atom_to_that_site_now_A": 2.03, "B_to_that_A": 4.13, "over_the_lowest_form_eV": {"r²SCAN": 1.05}}, {"form": "C", "B": {"height_A": -0.49, "neighbours_A": {"Si": [2.1], "Mo": [2.2, 2.67], "Ta": [2.32, 2.36, 2.58]}, "next_atom_beyond_those_A": 2.95, "Voronoi_volume_A3": 13.6, "from_the_nearest_Si_site_A": 1.11, "Bader_charge_e": -1.16}, "emptiest_Si_site_before_it_was_emptied": {"height_A": -1.43, "neighbours_A": {"Mo": [2.44, 2.58, 2.62, 2.69], "Si": [2.45, 2.52, 2.58, 2.65, 3.02, 3.04], "Ta": [2.53]}, "next_atom_beyond_those_A": 3.84, "Voronoi_volume_A3": 13.2}, "nearest_atom_to_that_site_now_A": 2.12, "B_to_that_A": 4.28, "over_the_lowest_form_eV": {"r²SCAN": 1.6}}, {"form": "D", "B": {"height_A": -3.45, "neighbours_A": {"Mo": [2.25, 2.25, 2.28, 2.29]}, "next_atom_beyond_those_A": 2.97, "Voronoi_volume_A3": 15.1, "from_the_nearest_Si_site_A": 1.19, "Bader_charge_e": -0.58}, "emptiest_Si_site_before_it_was_emptied": {"height_A": -3.51, "neighbours_A": {"Si": [2.45, 2.54, 2.6, 2.63, 2.64], "Mo": [2.56, 2.59, 2.61, 2.63, 2.66]}, "next_atom_beyond_those_A": 3.15, "Voronoi_volume_A3": 13.1}, "nearest_atom_to_that_site_now_A": 1.35, "B_to_that_A": 1.35, "over_the_lowest_form_eV": {"r²SCAN": 2.04}}, {"form": "E", "B": {"height_A": -0.38, "neighbours_A": {"Si": [2.04, 2.2], "Mo": [2.19], "Ta": [2.25, 2.34, 2.47]}, "next_atom_beyond_those_A": 2.84, "Voronoi_volume_A3": 11.4, "from_the_nearest_Si_site_A": 1.43, "Bader_charge_e": -1.41}, "emptiest_Si_site_before_it_was_emptied": {"height_A": -1.43, "neighbours_A": {"Mo": [2.44, 2.58, 2.62, 2.69], "Si": [2.45, 2.52, 2.58, 2.65, 3.02, 3.04], "Ta": [2.53]}, "next_atom_beyond_those_A": 3.84, "Voronoi_volume_A3": 13.2}, "nearest_atom_to_that_site_now_A": 2.19, "B_to_that_A": 4.17, "over_the_lowest_form_eV": {"r²SCAN": 2.2}}], "main_hops": [{"hop": 1, "between_forms": ["D", "B"], "atoms_that_move_A": [["Si", 2.03], ["B", 1.13]], "B_at_the_top": {"height_A": -3.45, "neighbours_A": {"Mo": [2.26, 2.26, 2.26, 2.27], "Si": [2.42]}, "next_atom_beyond_those_A": 2.94, "Voronoi_volume_A3": 13.9, "Bader_charge_e": -0.63}, "top_over_its_two_ends_eV": {"r²SCAN": [0.26, 1.24]}, "top_over_the_lowest_form_eV": {"r²SCAN": 2.3}}, {"hop": 2, "between_forms": ["E", "C"], "atoms_that_move_A": [["Si", 1.74]], "Si_at_the_top": {"height_A": -1.17, "neighbours_A": {"Mo": [2.32, 2.34, 2.41], "Ta": [2.5], "B": [2.57]}, "next_atom_beyond_those_A": 2.93, "Voronoi_volume_A3": 14.9, "Bader_charge_e": -0.12}, "top_over_its_two_ends_eV": {"r²SCAN": [0.43, 1.03]}, "top_over_the_lowest_form_eV": {"r²SCAN": 2.63}}], "lowest_route_along_[-111]": {"hops_in_a_repeat": 24, "repeat_A": {"[-111]": 4.5, "the normal to [-111]": 7.84}, "highest_hop": 2, "migration_barrier_eV": {"r²SCAN": 2.63, "PBEsol": 2.49, "RPBE": 2.36}}, "lowest_route_along_the_normal_to_[-111]": {"hops_in_a_repeat": 24, "repeat_A": {"[-111]": 4.5, "the normal to [-111]": 7.84}, "highest_hop": 2, "migration_barrier_eV": {"r²SCAN": 2.63, "PBEsol": 2.49, "RPBE": 2.36}}}], "result": {"in the perfect crystal": {"migration_barrier_eV": {"r²SCAN": 0.61, "PBEsol": 0.61, "RPBE": 0.55}}, "along [-111]": {"migration_barrier_eV": {"r²SCAN": 2.63, "PBEsol": 2.49, "RPBE": 2.36}}, "along the normal to [-111]": {"migration_barrier_eV": {"r²SCAN": 2.63, "PBEsol": 2.49, "RPBE": 2.36}}, "segregation_energy_eV_negative_if_bound": {"r²SCAN": -2.62, "PBEsol": -2.32, "RPBE": -2.35}, "easiest_top_over_the_lowest_state_in_the_perfect_crystal_eV": {"r²SCAN": 0.01, "PBEsol": 0.17, "RPBE": 0.01}, "easiest_direction_less_the_perfect_crystal_eV": {"r²SCAN": 2.02, "PBEsol": 1.88, "RPBE": 1.81}, "agreement": "The methods agree on the sign. In r²SCAN, PBEsol and RPBE the migration barrier is higher along the interface. They span 0.21 eV, or 10% of the largest.", "with_the_segregation_energy_counted": {"about": "That difference plus the segregation energy is the change in the activation energy of the flux that this defect carries, while it's dilute and in equilibrium with the perfect crystal. A strongly bound one soon fills its sites, and then gains less. Another defect may carry more.", "easiest_direction_less_the_perfect_crystal_eV": {"r²SCAN": -0.61, "PBEsol": -0.44, "RPBE": -0.54}, "agreement": "The methods agree on the sign. In r²SCAN, PBEsol and RPBE that flux has a lower activation energy along the interface. They span 0.17 eV, or 28% of the largest."}, "log10_rates": {"about": "The common logarithm of (kT/h) exp(−E/kT), per second, with that migration barrier as E. The prefactor is assumed, and entropies and correlation are left out, so it may be off by a few powers of ten. It's for a defect that is already there.", "at_100_C": {"easiest direction": {"r²SCAN": -22.6, "PBEsol": -20.7, "RPBE": -19.0, "spread": 3.6}, "perfect crystal": {"r²SCAN": 4.7, "PBEsol": 4.7, "RPBE": 5.5, "spread": 0.8}}, "at_400_C": {"easiest direction": {"r²SCAN": -6.5, "PBEsol": -5.5, "RPBE": -4.5, "spread": 2.0}, "perfect crystal": {"r²SCAN": 8.6, "PBEsol": 8.6, "RPBE": 9.0, "spread": 0.4}}}}, "structures": {"of": "B in place of Si, with one Si vacancy, at the interface, relaxed in r²SCAN", "cell_A": [[9.0347, 0.0, 0.0], [4.4959, 7.8367, 0.0], [-0.1181, 0.2051, 24.6637]], "interface_at_z_A": 12.33, "symbols": "Mo Mo Mo Mo N N N N N N N N N Ta Ta Ta Ta Ta Ta Ta Ta Ta Si Si Si Si Si Si Si Si Mo Mo Mo Mo Mo Mo Mo Mo Mo Mo Mo Mo Mo Mo Mo Mo Mo Mo Mo Mo Ta Ta Ta Ta Ta Ta Ta Ta Ta N N N N N N N N N Ta Ta Ta Ta Ta Ta Ta Ta Ta N N N N N N N N N Ta Ta Ta Ta Ta Ta Ta Ta Ta Si Si Si Si Si Si Si Si Si Si Si Si Si Si Si Si Si Si Si Si Si Si Si Si Si Si Si Si Si Si Si Si Si Si Si Si Si Si B", "lowest_form_A": [[8.52, 0.36, 24.51], [4.01, 0.33, 24.52], [10.94, 4.19, 24.5], [6.29, 4.3, 24.5], [7.55, 7.9, 20.69], [6.04, 5.26, 20.69], [4.55, 2.67, 20.67], [4.52, 7.89, 20.7], [3.02, 5.26, 20.65], [1.53, 2.68, 20.65], [10.58, 7.89, 20.66], [9.0, 5.3, 20.58], [7.56, 2.65, 20.66], [9.07, 7.04, 22.06], [7.54, 4.37, 22.05], [6.1, 1.79, 22.21], [6.05, 6.99, 22.22], [4.49, 4.33, 22.14], [3.07, 1.87, 22.11], [12.07, 6.96, 22.11], [10.45, 4.49, 22.0], [9.12, 1.79, 22.11], [1.76, 1.58, 24.41], [8.51, 3.01, 24.38], [6.4, 1.42, 0.06], [4.11, 2.88, 24.4], [4.08, 5.66, 24.41], [10.72, 6.9, 24.38], [8.62, 5.54, 24.27], [6.46, 6.65, 0.06], [5.28, 5.99, 2.11], [9.82, 5.98, 2.07], [3.05, 2.06, 2.09], [7.57, 2.08, 2.1], [6.44, 4.01, 4.35], [10.95, 4.01, 4.36], [4.19, 0.07, 4.38], [8.7, 0.09, 4.36], [7.58, 2.02, 6.63], [3.05, 2.02, 6.6], [9.84, 5.95, 6.67], [5.3, 5.94, 6.63], [8.76, 0.07, 8.9], [4.17, 0.05, 8.97], [10.97, 3.92, 8.96], [6.42, 3.94, 8.83], [5.39, 5.72, 11.16], [9.72, 5.8, 11.18], [4.41, 2.73, 11.06], [7.49, 2.08, 11.15], [9.04, 7.09, 13.58], [7.58, 4.5, 13.44], [6.0, 1.82, 13.53], [6.02, 7.13, 13.5], [4.46, 4.45, 13.53], [3.03, 1.84, 13.42], [12.03, 7.06, 13.36], [10.57, 4.45, 13.57], [9.08, 1.85, 13.5], [7.53, 7.93, 14.97], [6.03, 5.33, 14.93], [4.5, 2.7, 14.93], [4.51, 7.94, 14.94], [3.02, 5.33, 14.97], [1.51, 2.72, 14.97], [10.54, 7.94, 14.96], [9.06, 5.34, 14.97], [7.54, 2.72, 14.93], [9.04, 7.06, 16.39], [7.54, 4.44, 16.35], [6.04, 1.83, 16.37], [6.03, 7.05, 16.38], [4.53, 4.44, 16.37], [3.03, 1.83, 16.36], [12.05, 7.06, 16.34], [10.55, 4.44, 16.38], [9.05, 1.83, 16.37], [7.52, 7.92, 17.81], [6.03, 5.31, 17.81], [4.54, 2.69, 17.81], [4.52, 7.91, 17.81], [3.03, 5.31, 17.8], [1.53, 2.68, 17.8], [10.56, 7.92, 17.81], [9.04, 5.3, 17.8], [7.54, 2.69, 17.8], [9.04, 7.04, 19.23], [7.54, 4.42, 19.22], [6.05, 1.8, 19.26], [6.03, 7.03, 19.27], [4.53, 4.42, 19.25], [3.04, 1.81, 19.25], [12.06, 7.03, 19.24], [10.55, 4.42, 19.22], [9.06, 1.8, 19.24], [7.57, 7.3, 2.16], [0.77, 0.76, 2.08], [12.06, 7.29, 2.09], [5.28, 0.74, 2.15], [5.3, 3.39, 2.08], [3.04, 4.67, 2.06], [9.84, 3.38, 2.04], [7.56, 4.68, 2.08], [8.71, 5.31, 4.37], [6.41, 6.61, 4.39], [4.18, 5.32, 4.38], [10.93, 6.6, 4.36], [6.46, 1.4, 4.38], [4.16, 2.69, 4.34], [1.92, 1.4, 4.34], [8.69, 2.69, 4.38], [9.85, 3.33, 6.66], [7.55, 4.62, 6.64], [5.34, 3.34, 6.57], [3.04, 4.63, 6.66], [12.1, 7.26, 6.67], [5.32, 0.7, 6.67], [7.57, 7.26, 6.67], [0.79, 0.7, 6.67], [1.96, 1.36, 8.93], [8.71, 2.63, 8.94], [6.46, 1.34, 8.97], [4.18, 2.65, 8.66], [4.19, 5.27, 8.97], [10.99, 6.58, 9.04], [8.74, 5.28, 8.85], [6.43, 6.57, 8.95], [7.57, 7.28, 11.31], [13.64, 8.06, 11.42], [5.59, 0.4, 11.33], [3.0, 4.93, 11.32], [9.88, 3.22, 11.3], [7.61, 4.59, 10.86], [6.05, 3.65, 11.99]], "top_of_the_easiest_route_A": [[8.52, 0.36, 24.51], [4.01, 0.33, 24.52], [10.94, 4.19, 24.5], [6.29, 4.3, 24.5], [7.55, 7.9, 20.69], [6.04, 5.26, 20.69], [4.55, 2.67, 20.67], [4.52, 7.89, 20.7], [3.02, 5.26, 20.65], [1.53, 2.68, 20.65], [10.58, 7.89, 20.66], [9.0, 5.3, 20.58], [7.56, 2.65, 20.66], [9.07, 7.04, 22.06], [7.54, 4.37, 22.05], [6.1, 1.79, 22.21], [6.05, 6.99, 22.22], [4.49, 4.33, 22.14], [3.07, 1.87, 22.11], [12.07, 6.96, 22.11], [10.45, 4.49, 22.0], [9.12, 1.79, 22.11], [1.76, 1.58, 24.41], [8.51, 3.01, 24.38], [6.4, 1.42, 0.06], [4.11, 2.88, 24.4], [4.08, 5.66, 24.41], [10.72, 6.9, 24.38], [8.62, 5.54, 24.27], [6.46, 6.65, 0.06], [5.24, 6.01, 2.1], [9.78, 6.0, 2.06], [3.01, 2.08, 2.09], [7.54, 2.11, 2.09], [6.36, 4.05, 4.35], [10.88, 4.05, 4.36], [4.11, 0.13, 4.37], [8.62, 0.13, 4.35], [7.46, 2.09, 6.61], [2.95, 2.09, 6.63], [9.72, 6.01, 6.65], [5.2, 6.01, 6.61], [8.6, 0.16, 8.84], [4.04, 0.15, 8.94], [10.82, 4.06, 8.95], [6.31, 4.05, 8.78], [5.2, 6.04, 11.15], [9.64, 5.96, 11.15], [2.74, 2.22, 11.13], [7.36, 2.0, 11.16], [9.11, 7.01, 13.56], [7.65, 4.45, 13.44], [6.18, 1.81, 13.58], [6.07, 7.11, 13.51], [4.57, 4.37, 13.39], [3.21, 1.73, 13.58], [12.07, 7.03, 13.35], [10.67, 4.41, 13.49], [9.2, 1.84, 13.47], [7.59, 7.87, 15.03], [6.09, 5.3, 14.91], [4.63, 2.69, 14.99], [4.58, 7.92, 14.92], [3.09, 5.29, 14.9], [1.62, 2.67, 14.96], [10.64, 7.89, 14.96], [9.12, 5.29, 14.94], [7.64, 2.69, 14.94], [9.1, 7.03, 16.38], [7.6, 4.42, 16.34], [6.1, 1.81, 16.39], [6.08, 7.02, 16.38], [4.59, 4.42, 16.34], [3.09, 1.8, 16.4], [12.11, 7.03, 16.33], [10.62, 4.41, 16.35], [9.12, 1.81, 16.36], [7.56, 7.89, 17.83], [6.07, 5.29, 17.8], [4.58, 2.68, 17.82], [4.56, 7.89, 17.8], [3.07, 5.29, 17.78], [1.56, 2.67, 17.8], [10.6, 7.9, 17.81], [9.08, 5.28, 17.79], [7.59, 2.67, 17.8], [9.06, 7.03, 19.23], [7.56, 4.41, 19.21], [6.08, 1.8, 19.26], [6.05, 7.02, 19.27], [4.55, 4.41, 19.24], [3.06, 1.8, 19.26], [12.08, 7.02, 19.23], [10.57, 4.41, 19.21], [9.08, 1.8, 19.24], [7.53, 7.33, 2.16], [0.74, 0.79, 2.09], [12.02, 7.32, 2.1], [5.24, 0.77, 2.16], [5.26, 3.41, 2.09], [3.0, 4.7, 2.08], [9.8, 3.4, 2.05], [7.52, 4.7, 2.09], [8.64, 5.36, 4.38], [6.33, 6.66, 4.39], [4.1, 5.36, 4.39], [10.86, 6.65, 4.37], [6.38, 1.45, 4.39], [4.09, 2.74, 4.37], [1.86, 1.45, 4.37], [8.62, 2.74, 4.39], [9.74, 3.41, 6.67], [7.46, 4.7, 6.65], [5.2, 3.4, 6.63], [2.93, 4.7, 6.69], [11.97, 7.32, 6.64], [5.2, 0.78, 6.68], [7.46, 7.32, 6.66], [0.68, 0.78, 6.66], [1.78, 1.44, 8.92], [8.53, 2.73, 8.94], [6.31, 1.42, 8.94], [4.07, 2.76, 8.98], [4.07, 5.39, 8.96], [10.83, 6.68, 8.99], [8.54, 5.34, 8.97], [6.3, 6.66, 8.92], [7.47, 7.34, 11.26], [0.54, 0.66, 11.17], [9.75, 8.46, 11.21], [2.91, 5.02, 11.23], [9.47, 3.49, 11.25], [6.64, 4.22, 11.16], [4.82, 2.55, 11.86]]}, "run_times": ["search for forms and paths on the learned potential PET-MAD (134 atoms): 3,964 s on 16 vCPUs (AMD EPYC).", "r²SCAN relaxations of forms, paths and saddles in the DFT code, 17 runs (134 atoms): 29 to 216 s each on one H100.", "force constants on the learned potential PET-MAD, from which DFT's optimiser starts, 13 runs (134 atoms): 31 to 184 s each on 8 vCPUs (AMD EPYC, Intel Xeon).", "search for forms and paths on the learned potential PET-MAD, 15 runs (80 to 134 atoms): 2 to 1,507 s each on 8 vCPUs (AMD EPYC, Intel Xeon).", "r²SCAN single point, with a search for lower electronic states, in the DFT code, 9 runs (134 to 432 atoms): 44 to 69 s each on one H100.", "PBEsol stresses of the perfect crystal, for its lattice, in the DFT code (3 atoms): 20 s on 16 vCPUs (AMD EPYC).", "PBEsol single point, with a search for lower electronic states, in the DFT code, 4 runs (134 to 432 atoms): 22 to 35 s each on one H100.", "RPBE stresses of the perfect crystal, for its lattice, in the DFT code (3 atoms): 19 s on 16 vCPUs (AMD EPYC).", "RPBE single point, with a search for lower electronic states, in the DFT code, 4 runs (134 to 432 atoms): 20 to 32 s each on one H100.", "r²SCAN single point, with a search for lower electronic states, in the DFT code (135 atoms): 53 s on one H200.", "PBEsol single point, with a search for lower electronic states, in the DFT code (135 atoms): 27 s on one H200.", "RPBE single point, with a search for lower electronic states, in the DFT code (135 atoms): 31 s on one H200.", "r²SCAN relaxations of forms, paths and saddles in the DFT code, 6 runs (80 atoms): 413 to 736 s each on 8 vCPUs (AMD EPYC 9755, Intel Xeon 6975P-C).", "r²SCAN single point, with a search for lower electronic states, in the DFT code, 11 runs (80 to 81 atoms): 231 to 530 s each on 8 vCPUs (AMD EPYC, AMD EPYC 9755, Intel Xeon).", "PBEsol single point, with a search for lower electronic states, in the DFT code, 6 runs (80 to 81 atoms): 78 to 185 s each on 8 vCPUs (AMD EPYC, AMD EPYC 9755).", "RPBE single point, with a search for lower electronic states, in the DFT code, 6 runs (80 to 81 atoms): 99 to 237 s each on 8 vCPUs (AMD EPYC, AMD EPYC 9755).", "r²SCAN relaxation (80 atoms): 88 s on 8 vCPUs (AMD EPYC 9755).", "rev-vdW-DF2 stresses of the perfect crystal, for its lattice, in the DFT code (3 atoms): 36 s on 16 vCPUs (Intel Xeon).", "rev-vdW-DF2 single point, with a search for lower electronic states, in the DFT code, 2 runs (80 to 81 atoms): 112 to 154 s each on 8 vCPUs (AMD EPYC, AMD EPYC 9755).", "r²SCAN relaxation (431 atoms): 16 s on one H100.", "rev-vdW-DF2 single point, with a search for lower electronic states, in the DFT code, 2 runs (431 to 432 atoms): 23 to 34 s each on one H100."]}